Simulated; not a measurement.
{"series": "Adsorption of trimethylsilyl compounds, Me3SiX, on bare anatase TiO₂(101)", "what_changes": "the group X", "about": "These values are gathered from the members' own records, and the series may have further members that aren't given here. A pair of members is compared in the methods that have both. The methods disagree on it if two put it in opposite orders, each by more than any stated margin, and it's otherwise too close to tell if one is within that margin. Signs are counted likewise. A percentage is null where the mean size is within the margin. Agreement between methods doesn't show that they're right.", "quantities": [{"quantity": "adsorption energy, in eV", "methods_and_checks": ["Plane-wave PAW DFT, with one adsorbate in a periodic slab's cell. A learned potential proposed the poses, r²SCAN+rVV10 relaxed the best, and the other functionals took its lowest structure, which they relaxed again on metals and left as it was elsewhere, so another form may be lower in them. Each value is for the lowest structure found in which the adsorbate stays whole, counted from the clean slab and the free adsorbate, and is negative for binding. A member that reacted in every start, or in effect in its lowest structure, is missing. Reactions weren't searched for and no barrier was calculated, so a member with no remark on a lower product may be only metastable too. Members can also differ in their cell, as each one's coverage shows, and unlike surfaces in their slab's thickness and in how fully they're ended."], "members": [{"member": "SiHMe3", "note": "0.9 per nm²; H bonded to the surface's Ti at 2.08 Å; its class is unchecked against measurements", "r²SCAN+rVV10": -0.72, "rev-vdW-DF2": -0.61, "RPBE-D3": -0.72, "HSE06-D3": -0.87, "ωB97M-V": -0.74}, {"member": "SiMe4", "note": "0.9 per nm²; H partly bonded to the surface's Ti at 2.57 Å; its class is unchecked against measurements", "r²SCAN+rVV10": -0.66, "rev-vdW-DF2": -0.51, "RPBE-D3": -0.68, "HSE06-D3": -0.78, "ωB97M-V": -0.69}, {"member": "SiMe3F", "note": "0.9 per nm²; F bonded to the surface's Ti at 2.21 Å; the search also met a lower product of a reaction, at -1.19 eV in r²SCAN+rVV10; its class is unchecked against measurements", "r²SCAN+rVV10": -0.92, "rev-vdW-DF2": -0.75, "RPBE-D3": -0.76, "HSE06-D3": -1.0, "ωB97M-V": -0.96}, {"member": "SiMe3Cl", "note": "0.9 per nm²; Cl bonded to the surface's Ti at 2.78 Å; the search also met a lower product of a reaction, at -1.34 eV in r²SCAN+rVV10; its class is unchecked against measurements", "r²SCAN+rVV10": -0.75, "rev-vdW-DF2": -0.61, "RPBE-D3": -0.66, "HSE06-D3": -0.89, "ωB97M-V": -0.8}, {"member": "SiMe3(OH)", "note": "0.9 per nm²; O bonded to the surface's Ti at 2.20 Å, hydrogen-bonded; its class is unchecked against measurements", "r²SCAN+rVV10": -1.34, "rev-vdW-DF2": -1.15, "RPBE-D3": -1.2, "HSE06-D3": -1.42, "ωB97M-V": -1.37}, {"member": "SiMe3(OMe)", "note": "0.9 per nm²; O bonded to the surface's Ti at 2.27 Å; its class is unchecked against measurements", "r²SCAN+rVV10": -1.13, "rev-vdW-DF2": -0.92, "RPBE-D3": -0.99, "HSE06-D3": -1.22, "ωB97M-V": -1.2}, {"member": "SiMe3(NMe2)", "note": "0.9 per nm²; N bonded to the surface's Ti at 2.39 Å; its class is unchecked against measurements", "r²SCAN+rVV10": -1.25, "rev-vdW-DF2": -1.02, "RPBE-D3": -1.19, "HSE06-D3": -1.37, "ωB97M-V": -1.32}, {"member": "SiMe3(NHSiMe3)", "note": "0.5 per nm²; N bonded to the surface's Ti at 2.44 Å; its class is unchecked against measurements", "r²SCAN+rVV10": -1.1, "rev-vdW-DF2": -0.83, "RPBE-D3": -1.09, "HSE06-D3": -1.32, "ωB97M-V": -1.19}], "agreement": {"margin": 0.05, "all methods": {"on_each_member's_sign": {"agree": 8, "disagree": 0}, "on_each_pair's_order": {"agree": 21, "disagree": 2, "too_close_to_tell": 5}}, "rev-vdW-DF2 against r²SCAN+rVV10": {"on_each_member's_sign": {"agree": 8, "disagree": 0}, "on_each_pair's_order": {"agree": 26, "disagree": 0, "too_close_to_tell": 2}, "mean_difference": 0.184, "mean_absolute_difference_as_percent_of_the_mean_size": 18.7, "mean_absolute_difference_in_changes_between_members_as_percent_of_their_mean_size": 20.3}, "RPBE-D3 against r²SCAN+rVV10": {"on_each_member's_sign": {"agree": 8, "disagree": 0}, "on_each_pair's_order": {"agree": 22, "disagree": 0, "too_close_to_tell": 6}, "mean_difference": 0.0725, "mean_absolute_difference_as_percent_of_the_mean_size": 7.9, "mean_absolute_difference_in_changes_between_members_as_percent_of_their_mean_size": 27.3}, "HSE06-D3 against r²SCAN+rVV10": {"on_each_member's_sign": {"agree": 8, "disagree": 0}, "on_each_pair's_order": {"agree": 24, "disagree": 0, "too_close_to_tell": 4}, "mean_difference": -0.125, "mean_absolute_difference_as_percent_of_the_mean_size": 12.7, "mean_absolute_difference_in_changes_between_members_as_percent_of_their_mean_size": 17.0}, "ωB97M-V against r²SCAN+rVV10": {"on_each_member's_sign": {"agree": 8, "disagree": 0}, "on_each_pair's_order": {"agree": 24, "disagree": 0, "too_close_to_tell": 4}, "mean_difference": -0.05, "mean_absolute_difference_as_percent_of_the_mean_size": 5.1, "mean_absolute_difference_in_changes_between_members_as_percent_of_their_mean_size": 9.4}}}]}